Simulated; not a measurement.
{"formula": "Li2As", "space_group": "P-62c", "property": "Bader charges", "method": {"name": "r²SCAN, with Bader's analysis of the density", "program": "our DFT code", "known_error": "In our tests on over 100 crystals, our DFT code's and VASP's mean charges of an element differed by 0.01 e in the median, and by about 0.3 e at most, in perchlorates, where our DFT code's match a calculation with all the electrons."}, "notes": ["Sites are numbered by element in the order of the structure's list, and are given only where an element's atoms differ by 0.05 e or more.", "A Bader charge is not an oxidation state: in a salt it's usually smaller, and in an alloy it also counts how the atoms share the space.", "Our own script averages the atoms' charges, and gives any maximum of the density on a bond between two like atoms of a non-metal or metalloid to those atoms.", "Electrons between the atoms, as in an electride, count as an atom's unless the density has a maximum there."], "values": {"mean_charges_e": {"Li": 0.86, "As": -1.72}, "charges_of_unlike_sites_e": {"As1": -1.82, "As2": -1.68}, "mean_basin_volumes_Å3": {"Li": 3.7, "As": 39.3}}, "structure": {"cell": {"a": 7.348, "c": 6.003}, "sites": [["Li", "6g", 0.2885, 0, 0], ["Li", "6h", 0.011, 0.6327, 0.25], ["As", "2b", 0, 0, 0.25], ["As", "4f", "1/3", "2/3", 0.5351]], "relaxed_in": "r²SCAN", "starting_structure": "a guess, made by putting other elements into another crystal's structure, and relaxing or resizing it with learned potentials"}, "ground_state": {"method": "r²SCAN", "program": "our DFT code", "energy_above_hull_meV_per_atom": 0, "magnetic_order": "none"}, "run_times": {"this_property": ["Our DFT code, r²SCAN single point with Bader charges (18 atoms, 392 k-points): 45 s on 4 vCPUs (Intel Xeon)."]}}